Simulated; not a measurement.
{"material": "Fm-3m Xe(111) on Pnma Ca₃SiO(110)", "family": "junctions of semiconductors and insulators", "design": {"substrate": "Ca3SiO", "film": "Xe", "fit": 1}, "method": "One abrupt interface between two stoichiometric slabs in vacuum, at 0 K, with the film strained to the substrate. Indices are on the axes of each space group's standard setting. Each crystal was relaxed beforehand in r²SCAN+rVV10 in VASP. The learned potential PET-MAD ranked its faces and endings, and with D3 chose the arrangement, and but for magnetic metals and some other magnets set the film's thinning and inner displacements and each slab's far face, which DFT holds as they are. r²SCAN+rVV10 in our DFT code (PAW, 480 eV, dipole correction) relaxed up to 6 Å on each side of the interface, and the same atoms of each slab alone, for up to three pairs of endings. The values are those of the pair with the highest work of separation less the cost of its two cuts, which is the potential's less what the bare slabs gain in DFT. Band edges are those of the unstrained bulk crystals in HSE06, plus any spin–orbit shift from r²SCAN in VASP, lined up by the atoms' potentials in each slab's middle, and followed to the interface along any field there.", "check_against_measurements": {"summary": "The valence offsets were compared with published measurements on 103 pairs, whatever face was measured, and the conduction offsets on 40, many of them derived from measured gaps. They were 0.91 and 0.93 eV off (root mean square). Half of the valence offsets were within 0.38 eV, but 19 missed by over 1 eV, and the worst by 3.9 eV. Sorted afterwards, those with a face that is said to be made neutral by a partly filled plane, or with a warning of a field, did no better than predicting no change, and those with a gap of over 6 eV were about 1.2 eV off. The work and the dipole are unchecked. About a fifth of the library was added after this comparison: most of its magnets, ordered alloys and semimetals, every crystal of over 24 atoms, and those with Pr, Nd or a noble gas.", "properties": {"valence offset": {"bar": "missed, with a mean error in a change of 0.92 eV, against a bar of 0.35 and 1.76 for predicting no change", "least_change_taken_as_resolved": "0.95 eV"}, "conduction offset": {"bar": "missed, with a mean error in a change of 0.70 eV, against a bar of 0.35 and 1.42 for predicting no change", "least_change_taken_as_resolved": "0.95 eV"}}}, "known_limit": "Our DFT code often warns that a k-mesh, which is shifted off Γ, lacks the crystal's symmetry. For 107 bulk crystals with that warning, the HSE06 gaps were within 0.1 eV of VASP's. Its effect on the slabs is untested.", "warnings": ["Nothing tests how far the two crystals would react in time, or whether this interface could be grown. Other faces, endings or oxygen contents can give very different values."], "caution": "Some of these results are doubtful; see the notes after them.", "substrate": {"formula": "Ca3SiO", "space_group": "Pnma", "lattice_lengths_A": [6.632, 9.374, 6.652], "face": "(110)", "cells_in_the_ending": 1, "outer_planes_before_relaxing": "Ca₃Si, O₂ at 1.4 Å, Ca₆Si₂ at 2.8 Å (the cut goes through a plane of Ca₆Si₂, and leaves it partly filled, with Ca₃Si)", "on_the_relaxed_bare_face": "each element's outermost atom lies at a depth of 0.0 Å for Ca, 0.1 Å for Si and 1.3 Å for O", "hse06_gap_eV": 0.55, "r2scan_rvv10_gap_without_spin_orbit_coupling_eV": 0.27, "spin_orbit_coupling_included": false, "bare_ionisation_energy_eV": 2.55, "bare_electron_affinity_eV": 2.0}, "film": {"formula": "Xe", "space_group": "Fm-3m", "lattice_lengths_A": [6.121, 6.121, 6.121], "face": "(111)", "cells_in_the_ending": 1, "outer_planes_before_relaxing": "Xe, Xe at 3.5 Å", "note": "The lattice lengths are the unstrained crystal's, and the bare levels the strained film's.", "hse06_gap_eV": 6.97, "r2scan_rvv10_gap_without_spin_orbit_coupling_eV": 6.83, "spin_orbit_coupling_included": true, "bare_ionisation_energy_eV": 7.97, "bare_electron_affinity_eV": 1.0}, "fit": "9 cells of Xe(111) on 2 of Ca₃SiO(110), with [1-10] along [1-11], in 152.8 Å² and 234 atoms; the film is strained by +2.5% and +2.1% in the plane and −1.0% along its normal", "values": {"valence_offset_eV": -6.03, "conduction_offset_eV": 0.38, "work_of_separation_J_per_m2": 0.11, "shortest_distance_across_A": 3.69, "interface_dipole_eV": -0.62, "alignment": "straddling (type I), with the lower conduction edge in Ca₃SiO and the higher valence edge in Ca₃SiO"}, "standard_errors": {"shortest_distance_across_A": 0.01}, "definitions": {"valence_offset_eV": "The film's valence edge less the substrate's.", "conduction_offset_eV": "The film's conduction edge less the substrate's.", "work_of_separation_J_per_m2": "The energy to part the interface into two relaxed slabs, with the film still strained.", "shortest_distance_across_A": "The shortest distance between an atom of the substrate and one of the film.", "interface_dipole_eV": "How far joining raises the film's levels against the substrate's, from where a common vacuum level puts them.", "standard_errors": "Rough allowances for tied endings, a field in a slab, charge in r²SCAN's bands or a semimetal's gap on the k-mesh. They aren't statistical, and leave out the method's own error."}, "search": ["the learned potential PET-MAD, with D3's dispersion, relaxed 48 placings of 3 pairs of endings, and has a work of separation of 0.10 J/m² for this one", "Ca₃SiO ends, before relaxing and in one cell of its face, in Ca₃Si, O₂ at 1.4 Å, Ca₆Si₂ at 2.8 Å (the cut goes through a plane of Ca₆Si₂, and leaves it partly filled, with Ca₃Si)"], "other_endings": ["in the same DFT with Ca₃SiO ending in Ca₃Si, O₂ at 1.5 Å, Ca₆Si₂ at 2.8 Å (the cut goes through a plane of Ca₆Si₂, and leaves it partly filled, with Ca₃Si), which ranks 0.02 J/m² behind: valence offset −6.03 eV, conduction offset +0.39 eV, dipole −0.61 eV and work of separation 0.11 J/m², with a bare ionisation energy of 2.55 eV for Ca₃SiO and Xe–Ca nearest across (its joined cell's furthest atom, of Ca, moved 0.70 Å)", "in the same DFT with Ca₃SiO ending in Ca₃Si, O₂ at 1.4 Å, Ca₆Si₂ at 2.7 Å (the cut goes through a plane of Ca₆Si₂, and leaves it partly filled, with Ca₃Si), which ranks 0.05 J/m² behind: valence offset −5.94 eV, conduction offset +0.48 eV, dipole −0.64 eV and work of separation 0.11 J/m², with a bare ionisation energy of 2.67 eV for Ca₃SiO and Xe–Ca nearest across (its joined cell's furthest atom, of Ca, moved 0.69 Å)", "another pair of endings ties with the first, in this ranking or in the potential's alone, so its values could have come first"], "bonding": "shortest distance across 3.69 Å (Xe–Ca, the film's atom first); contacts within 1.17 times their covalent radii and 0.7 Å of both atoms' shortest: Xe–Ca 0.7 per nm² at 3.69 Å", "structure": {"cell_A": [[6.652, 11.483, 0.0], [-6.652, 11.483, 0.0], [0.0, 0.0, 60.48]], "symbols": "Ca Ca Si Ca O O Ca Ca Si Ca Ca Si Ca Ca O O Ca Ca Si Ca Ca Si Ca Ca O O Ca Ca Si Ca Ca Si Ca Ca O O Ca Ca Si Ca Ca Si Ca Ca O O Ca Ca Si Ca Ca Si Ca Ca O O Ca Ca Si Ca Ca Si Ca Ca O O Ca Ca Si Ca Ca Si Ca Ca O O Ca Ca Si Ca Ca Si Ca Ca O O Ca Si Ca Ca Ca Ca Si Ca O O Ca Ca Si Ca Ca Si Ca Ca O O Ca Ca Si Ca Ca Si Ca Ca O O Ca Ca Si Ca Ca Si Ca Ca O O Ca Ca Si Ca Ca Si Ca Ca O O Ca Ca Si Ca Ca Si Ca Ca O O Ca Ca Si Ca Ca Si Ca Ca O O Ca Ca Si Ca Ca Si Ca Ca O O Ca Ca Si Ca Ca Si Ca Ca O O Ca Si Ca Ca Xe Xe Xe Xe Xe Xe Xe Xe Xe Xe Xe Xe Xe Xe Xe Xe Xe Xe Xe Xe Xe Xe Xe Xe Xe Xe Xe Xe Xe Xe Xe Xe Xe Xe Xe Xe Xe Xe Xe Xe Xe Xe Xe Xe Xe Xe Xe Xe Xe Xe Xe Xe Xe Xe", "substrate_atoms": 180, "positions_from_the_learned_potential_A": [[-1.25, 16.51, 7.93], [2.93, 7.65, 7.73], [-0.14, 19.13, 7.83], [5.4, 10.34, 7.75], [-0.02, 11.4, 9.12], [-3.2, 17.3, 8.99], [-4.95, 12.5, 9.88], [-1.86, 18.57, 10.39], [-0.1, 3.7, 10.42], [0.45, 9.51, 10.24], [-3.14, 15.47, 10.44], [3.44, 9.74, 10.28], [1.38, 6.29, 10.14], [-1.48, 12.34, 10.5], [-3.35, 13.41, 11.56], [0.04, 7.64, 11.67], [1.58, 2.89, 12.84], [-1.46, 20.34, 13.0], [-3.33, 17.19, 13.01], [3.07, 11.46, 12.9], [-0.22, 17.22, 12.99], [-6.62, 11.51, 13.09], [1.83, 8.36, 12.97], [-1.71, 14.24, 13.1], [-0.0, 3.82, 14.33], [3.33, 9.56, 14.33], [1.71, 4.88, 15.55], [4.95, 10.67, 15.63], [0.0, 7.64, 15.67], [0.22, 1.9, 15.68], [3.54, 7.65, 15.68], [-3.32, 13.4, 15.69], [1.62, 10.37, 15.73], [-1.62, 16.16, 15.8], [-3.33, 17.22, 17.03], [-0.0, 11.48, 17.03], [1.62, 6.79, 18.26], [-1.62, 12.59, 18.33], [3.32, 9.55, 18.37], [-3.54, 15.3, 18.38], [-0.22, 21.05, 18.39], [-0.0, 15.31, 18.4], [-4.95, 12.28, 18.44], [-1.71, 18.07, 18.51], [-0.0, 7.65, 19.74], [-3.33, 13.39, 19.74], [1.71, 8.71, 20.97], [-1.71, 14.5, 21.04], [0.0, 11.47, 21.08], [0.22, 5.73, 21.09], [3.54, 11.48, 21.1], [-3.32, 17.23, 21.11], [-5.03, 14.2, 21.15], [-1.62, 19.99, 21.22], [3.33, 9.56, 22.45], [0.0, 3.82, 22.45], [1.62, 10.62, 23.67], [-1.62, 16.42, 23.75], [-3.33, 13.38, 23.79], [3.11, 7.65, 23.8], [-0.22, 13.39, 23.8], [-0.0, 19.14, 23.81], [1.71, 4.63, 23.85], [4.95, 10.42, 23.93], [-0.0, 11.48, 25.15], [-3.33, 17.22, 25.15], [-4.89, 12.53, 26.34], [-1.82, 18.43, 26.5], [-0.02, 3.79, 26.39], [0.22, 9.57, 26.49], [-3.06, 15.33, 26.58], [3.33, 9.6, 26.47], [1.47, 6.44, 26.49], [-1.54, 12.42, 26.65], [-3.29, 13.37, 27.92], [-0.04, 7.66, 27.8], [1.49, 2.95, 28.97], [-1.39, 20.49, 29.32], [3.21, 5.55, 29.19], [3.14, 11.31, 29.03], [-0.45, 17.27, 29.23], [0.1, 11.6, 29.06], [1.85, 8.21, 29.11], [-1.68, 14.26, 29.6], [0.03, 3.89, 30.37], [3.19, 9.5, 30.5], [1.26, 4.99, 31.71], [0.11, 7.67, 31.63], [3.73, 7.71, 31.77], [1.23, 10.29, 31.54], [-1.25, 5.03, 7.93], [-3.72, 7.65, 7.73], [-0.14, 7.64, 7.83], [-1.25, 10.34, 7.75], [-0.02, 22.89, 9.12], [-3.2, 5.81, 8.99], [1.7, 12.5, 9.88], [-1.86, 7.08, 10.39], [-0.1, 15.19, 10.42], [0.45, 20.99, 10.24], [3.51, 15.47, 10.44], [-3.21, 9.74, 10.28], [1.38, 17.77, 10.14], [5.17, 12.34, 10.5], [3.3, 13.41, 11.56], [0.04, 19.12, 11.67], [1.58, 14.37, 12.84], [-1.46, 8.86, 13.0], [3.32, 17.19, 13.01], [-3.58, 11.46, 12.9], [-0.22, 5.73, 12.99], [0.03, 11.51, 13.09], [-4.82, 8.36, 12.97], [4.95, 14.24, 13.1], [-0.0, 15.3, 14.33], [-3.33, 9.56, 14.33], [1.71, 16.36, 15.55], [-1.71, 10.67, 15.63], [0.0, 19.12, 15.67], [0.22, 13.39, 15.68], [-3.11, 7.65, 15.68], [3.33, 13.4, 15.69], [-5.03, 10.37, 15.73], [-1.62, 4.68, 15.8], [3.33, 17.22, 17.03], [-0.0, 22.96, 17.03], [1.62, 18.28, 18.26], [5.03, 12.59, 18.33], [-3.33, 9.55, 18.37], [3.11, 15.3, 18.38], [-0.22, 9.56, 18.39], [-0.0, 3.83, 18.4], [1.71, 12.28, 18.44], [-1.71, 6.59, 18.51], [-0.0, 19.13, 19.74], [3.33, 13.39, 19.74], [-4.95, 8.71, 20.97], [-1.71, 3.02, 21.04], [0.0, 22.95, 21.08], [0.22, 17.22, 21.09], [-3.11, 11.48, 21.1], [-3.32, 5.75, 21.11], [1.62, 14.2, 21.15], [-1.62, 8.51, 21.22], [-3.33, 9.56, 22.45], [-0.0, 15.31, 22.45], [-5.03, 10.62, 23.67], [-1.62, 4.93, 23.75], [3.32, 13.38, 23.79], [-3.54, 7.65, 23.8], [-0.22, 1.91, 23.8], [-0.0, 7.66, 23.81], [1.71, 16.11, 23.85], [-1.71, 10.42, 23.93], [-0.0, 22.96, 25.15], [3.33, 17.22, 25.15], [1.76, 12.53, 26.34], [-1.82, 6.94, 26.5], [-0.02, 15.27, 26.39], [0.22, 21.05, 26.49], [3.6, 15.33, 26.58], [-3.32, 9.59, 26.47], [1.47, 17.92, 26.48], [5.11, 12.42, 26.65], [3.37, 13.37, 27.93], [-0.04, 19.14, 27.8], [1.49, 14.43, 28.96], [-1.39, 9.0, 29.32], [3.21, 17.03, 29.19], [-3.51, 11.31, 29.02], [-0.45, 5.78, 29.23], [-6.55, 11.6, 29.06], [1.85, 19.69, 29.11], [4.97, 14.26, 29.6], [0.03, 15.38, 30.36], [-3.46, 9.5, 30.49], [1.24, 16.46, 31.72], [0.12, 19.14, 31.63], [-2.93, 7.7, 31.76], [-5.4, 10.28, 31.54], [-0.74, 15.94, 52.75], [-0.78, 18.51, 49.16], [-0.74, 21.07, 45.59], [-0.74, 15.96, 42.09], [-0.74, 18.55, 38.56], [-3.04, 17.4, 34.88], [1.48, 19.77, 52.75], [-5.21, 10.86, 49.16], [-5.18, 13.41, 45.59], [1.47, 19.79, 42.09], [-5.11, 10.93, 38.54], [-0.8, 21.31, 35.26], [-2.96, 12.12, 52.75], [-3.0, 14.68, 49.16], [-2.96, 17.24, 45.59], [-2.96, 12.14, 42.09], [-2.92, 14.72, 38.42], [-5.16, 13.52, 34.79], [1.48, 12.12, 52.75], [1.44, 14.68, 49.16], [1.47, 17.24, 45.59], [1.47, 12.14, 42.09], [1.46, 14.61, 38.5], [-0.79, 13.53, 34.61], [3.7, 15.94, 52.75], [-3.0, 7.03, 49.16], [-2.96, 9.59, 45.59], [3.69, 15.96, 42.09], [-2.94, 7.1, 38.6], [1.53, 17.15, 35.21], [-0.74, 8.29, 52.75], [-0.78, 10.86, 49.16], [-0.74, 13.41, 45.59], [-0.74, 8.31, 42.09], [-0.78, 10.91, 38.46], [-3.01, 9.62, 34.81], [3.7, 8.29, 52.75], [3.66, 10.86, 49.16], [3.69, 13.41, 45.59], [3.69, 8.31, 42.09], [3.67, 10.9, 38.66], [1.6, 9.89, 35.11], [5.91, 12.12, 52.75], [-0.78, 3.2, 49.16], [-0.74, 5.76, 45.59], [5.91, 12.14, 42.09], [-0.78, 3.15, 38.54], [3.76, 13.56, 34.64], [1.48, 4.46, 52.75], [1.44, 7.03, 49.16], [1.47, 9.59, 45.59], [1.47, 4.48, 42.09], [1.48, 7.1, 38.54], [-0.77, 5.69, 35.24]], "relaxed_positions_A": [[-1.25, 16.51, 7.93], [2.93, 7.65, 7.73], [-0.14, 19.13, 7.83], [5.4, 10.34, 7.75], [-0.02, 11.4, 9.12], [-3.2, 17.3, 8.99], [-4.95, 12.5, 9.88], [-1.86, 18.57, 10.39], [-0.1, 3.7, 10.42], [0.45, 9.51, 10.24], [-3.14, 15.47, 10.44], [3.44, 9.74, 10.28], [1.38, 6.29, 10.14], [-1.48, 12.34, 10.5], [-3.35, 13.41, 11.56], [0.04, 7.64, 11.67], [1.58, 2.89, 12.84], [-1.46, 20.34, 13.0], [-3.33, 17.19, 13.01], [3.07, 11.46, 12.9], [-0.22, 17.22, 12.99], [-6.62, 11.51, 13.09], [1.83, 8.36, 12.97], [-1.71, 14.24, 13.1], [0.0, 3.82, 14.33], [3.33, 9.56, 14.33], [1.71, 4.88, 15.55], [4.95, 10.67, 15.63], [0.0, 7.64, 15.67], [0.22, 1.9, 15.68], [3.54, 7.65, 15.68], [-3.32, 13.4, 15.69], [1.62, 10.37, 15.73], [-1.62, 16.16, 15.8], [-3.33, 17.22, 17.03], [0.0, 11.48, 17.03], [1.62, 6.79, 18.26], [-1.62, 12.59, 18.33], [3.32, 9.55, 18.37], [-3.54, 15.3, 18.38], [-0.22, 21.05, 18.39], [-0.0, 15.31, 18.4], [-4.95, 12.28, 18.44], [-1.71, 18.07, 18.51], [0.0, 7.65, 19.74], [-3.33, 13.39, 19.74], [1.71, 8.71, 20.97], [-1.71, 14.5, 21.04], [0.0, 11.47, 21.08], [0.22, 5.73, 21.09], [3.54, 11.48, 21.1], [-3.32, 17.23, 21.11], [-5.03, 14.2, 21.15], [-1.62, 19.99, 21.22], [3.33, 9.56, 22.45], [0.0, 3.82, 22.45], [1.62, 10.62, 23.67], [-1.62, 16.42, 23.75], [-3.33, 13.38, 23.79], [3.11, 7.65, 23.8], [-0.22, 13.39, 23.8], [-0.0, 19.14, 23.81], [1.71, 4.63, 23.85], [4.95, 10.42, 23.93], [0.0, 11.48, 25.15], [-3.33, 17.22, 25.15], [-4.89, 12.54, 26.34], [-1.81, 18.41, 26.49], [-0.01, 3.79, 26.41], [0.21, 9.57, 26.49], [-3.07, 15.33, 26.57], [3.34, 9.59, 26.5], [1.47, 6.45, 26.48], [-1.55, 12.43, 26.64], [-3.29, 13.37, 27.93], [-0.04, 7.66, 27.81], [1.48, 2.95, 28.96], [-1.41, 20.45, 29.35], [3.2, 5.57, 29.23], [3.16, 11.31, 29.05], [-0.42, 17.26, 29.23], [0.11, 11.58, 29.1], [1.83, 8.25, 29.11], [-1.69, 14.28, 29.55], [0.03, 3.88, 30.35], [3.18, 9.49, 30.5], [1.24, 4.96, 31.72], [0.12, 7.63, 31.67], [3.69, 7.63, 31.73], [1.24, 10.25, 31.57], [-1.25, 5.03, 7.93], [-3.72, 7.65, 7.73], [-0.14, 7.64, 7.83], [-1.25, 10.34, 7.75], [-0.02, 22.89, 9.12], [-3.2, 5.81, 8.99], [1.7, 12.5, 9.88], [-1.86, 7.08, 10.39], [-0.1, 15.19, 10.42], [0.45, 20.99, 10.24], [3.51, 15.47, 10.44], [-3.21, 9.74, 10.28], [1.38, 17.77, 10.14], [5.17, 12.34, 10.5], [3.3, 13.41, 11.56], [0.04, 19.12, 11.67], [1.58, 14.37, 12.84], [-1.46, 8.86, 13.0], [3.32, 17.19, 13.01], [-3.58, 11.46, 12.9], [-0.22, 5.73, 12.99], [0.03, 11.51, 13.09], [-4.82, 8.36, 12.97], [4.95, 14.24, 13.1], [0.0, 15.3, 14.33], [-3.33, 9.56, 14.33], [1.71, 16.36, 15.55], [-1.71, 10.67, 15.63], [0.0, 19.12, 15.67], [0.22, 13.39, 15.68], [-3.11, 7.65, 15.68], [3.33, 13.4, 15.69], [-5.03, 10.37, 15.73], [-1.62, 4.68, 15.8], [3.33, 17.22, 17.03], [0.0, 22.96, 17.03], [1.62, 18.28, 18.26], [5.03, 12.59, 18.33], [-3.33, 9.55, 18.37], [3.11, 15.3, 18.38], [-0.22, 9.56, 18.39], [-0.0, 3.83, 18.4], [1.71, 12.28, 18.44], [-1.71, 6.59, 18.51], [0.0, 19.13, 19.74], [3.33, 13.39, 19.74], [-4.95, 8.71, 20.97], [-1.71, 3.02, 21.04], [0.0, 22.95, 21.08], [0.22, 17.22, 21.09], [-3.11, 11.48, 21.1], [-3.32, 5.75, 21.11], [1.62, 14.2, 21.15], [-1.62, 8.51, 21.22], [-3.33, 9.56, 22.45], [0.0, 15.31, 22.45], [-5.03, 10.62, 23.67], [-1.62, 4.93, 23.75], [3.32, 13.38, 23.79], [-3.54, 7.65, 23.8], [-0.22, 1.91, 23.8], [-0.0, 7.66, 23.81], [1.71, 16.11, 23.85], [-1.71, 10.42, 23.93], [0.0, 22.96, 25.15], [3.33, 17.22, 25.15], [1.76, 12.54, 26.34], [-1.81, 6.93, 26.49], [-0.01, 15.27, 26.41], [0.21, 21.05, 26.49], [3.58, 15.33, 26.57], [-3.31, 9.59, 26.5], [1.47, 17.94, 26.48], [5.1, 12.43, 26.65], [3.37, 13.37, 27.93], [-0.04, 19.15, 27.81], [1.48, 14.43, 28.96], [-1.41, 8.97, 29.35], [3.2, 17.05, 29.23], [-3.49, 11.31, 29.05], [-0.42, 5.77, 29.23], [-6.54, 11.58, 29.1], [1.83, 19.73, 29.11], [4.97, 14.28, 29.55], [0.03, 15.36, 30.35], [-3.47, 9.49, 30.5], [1.24, 16.45, 31.73], [0.12, 19.12, 31.68], [-2.96, 7.64, 31.74], [-5.41, 10.25, 31.57], [-0.73, 15.97, 52.74], [-0.77, 18.54, 49.16], [-0.74, 21.1, 45.59], [-0.74, 15.99, 42.09], [-0.76, 18.56, 38.62], [-2.97, 17.36, 35.03], [1.48, 19.8, 52.74], [-5.21, 10.88, 49.16], [-5.17, 13.44, 45.59], [1.48, 19.82, 42.09], [-5.08, 10.92, 38.58], [-0.76, 21.32, 35.34], [-2.95, 12.14, 52.74], [-2.99, 14.71, 49.16], [-2.95, 17.27, 45.59], [-2.95, 12.16, 42.09], [-2.96, 14.73, 38.43], [-5.17, 13.53, 34.74], [1.48, 12.14, 52.74], [1.44, 14.71, 49.16], [1.48, 17.27, 45.59], [1.48, 12.16, 42.09], [1.47, 14.59, 38.56], [-0.76, 13.56, 34.55], [3.7, 15.97, 52.74], [-2.99, 7.06, 49.16], [-2.95, 9.61, 45.59], [3.7, 15.99, 42.09], [-2.93, 7.12, 38.66], [1.55, 17.18, 35.34], [-0.73, 8.32, 52.74], [-0.77, 10.88, 49.16], [-0.74, 13.44, 45.59], [-0.74, 8.34, 42.09], [-0.8, 10.91, 38.53], [-3.01, 9.7, 34.93], [3.7, 8.32, 52.74], [3.66, 10.88, 49.16], [3.7, 13.44, 45.59], [3.7, 8.34, 42.09], [3.68, 10.9, 38.69], [1.57, 9.91, 35.24], [5.92, 12.14, 52.74], [-0.77, 3.23, 49.16], [-0.74, 5.78, 45.59], [5.91, 12.16, 42.09], [-0.76, 3.12, 38.58], [3.73, 13.54, 34.61], [1.48, 4.49, 52.74], [1.44, 7.06, 49.16], [1.48, 9.61, 45.59], [1.48, 4.51, 42.09], [1.52, 7.11, 38.59], [-0.77, 5.72, 35.38]], "largest_force_eV_per_A": 0.022}, "notes_on_the_results": {"warnings": ["Ca₃SiO's bare levels, and so the dipole, are those of its partly filled plane, and may be far from a real surface's. So may the line-up, where the crystals hardly bond."]}, "run_times": ["structure search with the learned potential PET-MAD and D3 (234 atoms): 1,104 s on 16 vCPUs (AMD EPYC).", "r²SCAN+rVV10 potentials and edges of a bulk crystal in our DFT code, 2 runs (1 to 20 atoms): 4 to 6 s each on 16 vCPUs (AMD EPYC).", "HSE06 band edges of a bulk crystal in our DFT code (20 atoms): 9 s on 60 vCPUs (AMD EPYC).", "HSE06 band edges of a bulk crystal in our DFT code (1 atoms): 6 s on 16 vCPUs (AMD EPYC).", "r²SCAN+rVV10 relaxation of a slab in our DFT code, 7 runs (54 to 234 atoms): 36 to 1,768 s each on 16 vCPUs (AMD EPYC, Intel Xeon).", "r²SCAN+rVV10 single point of a slab in our DFT code, 7 runs (54 to 234 atoms): 30 to 515 s each on 16 vCPUs (AMD EPYC, Intel Xeon)."]}